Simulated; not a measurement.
{"property": "energy of slip along a plane", "host": "Pb", "host_structure": "fcc", "slip": "slip by 1/6[1 1 -2] on (1 1 1), beside an intrinsic fault, as in twinning", "series": ["The slip by 1/6[1 1 -2] on (1 1 1), beside an intrinsic fault, as in twinning in fcc crystals", "Slip in fcc Pb"], "definition": "It's the generalised stacking-fault energy: the excess over the perfect crystal, for each unit of area, as the crystal above a plane slips on that below. Its highest value is the unstable fault energy, and isn't a dislocation's Peierls barrier. On the straight path the atoms and the cell relax only along the normal. No atom relaxes along the vector, and the plane keeps its smallest cell, so a lower route may exist.", "method": "r²SCAN, with plane waves and PAW, in a leaning periodic cell of 8 atoms with no vacuum, and one slip plane in its 23 Å. The learned potential PET-MAD mapped 77 shifts, up to 0.7 Å to either side of the straight path. It found no route over 4% lower, and r²SCAN's top fell by under 2% when it was shaken and freed sideways. The plane waves faded out smoothly about a cutoff of 330 eV, with Gaussian smearing of 0.2 eV, and energies are taken to zero width. It was relaxed on 24×24×4 k-points, and its energy is on 34×34×6. The DFT code's search for lower electronic states ran on each final structure, and included magnetic ones. PBEsol, RPBE and LDA repeated the highest points and the end as single points on r²SCAN's structures, at 300, 300 and 300 eV. The structures were scaled by 0.988 for PBEsol, 1.022 for RPBE and 0.977 for LDA, which brings the pure host to that functional's own volume. There is no spin–orbit coupling, and no vibration or temperature. Neighbours are listed out to 4.31 Å, or to 1.22 times the nearest one's distance if that is more.", "known_errors": "The energy of slip hasn't been checked against measurements. Cells half as long again moved six curves' tops by 0.3% on average. A search on a wider grid, with about four times the points, found no lower unbroken path for any of 20 curves drawn at random.", "geometry_r2SCAN": {"vector_in_the_printed_cells_ang": [1.766, 1.02, 0.0], "its_length_ang": 2.039, "gap_between_the_atomic_planes_ang": 2.884}, "straight_path": {"highest_energy_mJ_per_m2": {"r2SCAN": 77.9, "PBEsol": 80.6, "RPBE": 77.8, "LDA": 79.9}, "agreement": "The methods agree on the sign. They span 2.8, or 4% of their mean size.", "its_share_of_the_vector": 0.5, "steepest_slope_r2SCAN_GPa": 0.35, "curve_r2SCAN": {"share_of_the_vector": [0.0, 0.1, 0.2, 0.3, 0.4, 0.5, 0.52, 0.6, 0.7, 0.8, 0.9, 1.0], "energy_mJ_per_m2": [55.9, 59.2, 65.8, 72.0, 76.2, 77.9, 77.9, 76.9, 73.0, 66.2, 58.3, 56.8], "restoring_stress_GPa": [0.0, 0.29, 0.35, 0.28, 0.17, 0.03, 0.0, -0.11, -0.26, -0.37, -0.33, 0.0], "expansion_along_the_normal_ang": [0.02, 0.02, 0.04, 0.05, 0.06, 0.06, 0.06, 0.06, 0.04, 0.03, 0.01, 0.01], "shortest_distance_across_the_plane_ang": ["Pb–Pb 3.53", "Pb–Pb 3.49", "Pb–Pb 3.46", "Pb–Pb 3.45", "Pb–Pb 3.44", "Pb–Pb 3.44", "Pb–Pb 3.44", "Pb–Pb 3.44", "Pb–Pb 3.45", "Pb–Pb 3.46", "Pb–Pb 3.48", "Pb–Pb 3.53"]}, "at_the_highest_point_r2SCAN": {"on_the_coarser_mesh_mJ_per_m2": 69.5, "nearest_inequivalent_atoms": [{"element": "Pb", "height_ang": -4.37, "neighbours_ang": "6 Pb at 3.532, 6 Pb at 3.543", "bader_charge_e": 0.0}, {"element": "Pb", "height_ang": -1.48, "neighbours_ang": "2 Pb at 3.438, 6 Pb at 3.532, 3 Pb at 3.542, 2 Pb at 4.250", "bader_charge_e": 0.0}, {"element": "Pb", "height_ang": 1.48, "neighbours_ang": "2 Pb at 3.438, 3 Pb at 3.527, 6 Pb at 3.532, 2 Pb at 4.250", "bader_charge_e": 0.0}, {"element": "Pb", "height_ang": 4.35, "neighbours_ang": "3 Pb at 3.522, 3 Pb at 3.527, 6 Pb at 3.532", "bader_charge_e": 0.0}], "cell_ang": [[3.532, 0.0, 0.0], [1.766, 3.059, 0.0], [0.883, 0.51, 23.134]], "atoms_ang": ["Pb 1.766 1.020 1.421", "Pb 3.532 2.039 4.275", "Pb 5.298 3.059 7.174", "Pb 3.532 2.039 10.069", "Pb 0.883 0.510 13.020", "Pb 2.649 1.529 15.898", "Pb 4.415 2.549 18.769", "Pb 0.883 0.510 21.662"]}}, "energy_at_the_straight_path's_end_mJ_per_m2": {"r2SCAN": 56.8, "PBEsol": 48.8, "RPBE": 48.9, "LDA": 49.9}, "perfect_crystal_r2SCAN": {"space_group": "Fm-3m (225)", "unstrained_cell_to_which_the_indices_refer": {"a_ang": 4.995, "b_ang": 4.995, "c_ang": 4.995, "alpha": 90.0, "beta": 90.0, "gamma": 90.0}, "bulk_modulus_at_fixed_shape_and_sites_GPa": 44, "atoms": [{"element": "Pb", "neighbours_ang": "12 Pb at 3.532", "bader_charge_e": 0.0}]}, "run_times": ["r²SCAN relaxation of the perfect crystal, in the DFT code (1 atoms): 9 s on 8 vCPUs (AMD EPYC).", "a search of paths of slip on the learned potential PET-MAD (5 atoms): 28 s on 16 vCPUs (AMD EPYC).", "r²SCAN single points of the perfect crystal, in the DFT code (8 atoms): 198 s on 8 vCPUs (AMD EPYC 9755).", "r²SCAN relaxations and single points along a slip, in the DFT code, 2 runs (8 atoms): 483 to 4,937 s each on 16 vCPUs (AMD EPYC 9755).", "r²SCAN relaxations and single points along a slip, in the DFT code, in which at least one calculation stopped for want of memory (8 atoms): 1,123 s on 16 vCPUs (AMD EPYC 9755).", "PBEsol search for the perfect crystal's volume, in the DFT code (1 atoms): 9 s on 8 vCPUs (Intel Xeon).", "PBEsol single points on r²SCAN's structures, in the DFT code (8 atoms): 279 s on 16 vCPUs (AMD EPYC 9755).", "RPBE search for the perfect crystal's volume, in the DFT code (1 atoms): 13 s on 8 vCPUs (Intel Xeon).", "RPBE single points on r²SCAN's structures, in the DFT code (8 atoms): 358 s on 16 vCPUs (AMD EPYC 9755).", "LDA search for the perfect crystal's volume, in the DFT code (1 atoms): 8 s on 8 vCPUs (Intel Xeon).", "LDA single points on r²SCAN's structures, in the DFT code (8 atoms): 16 s on one H100."]}